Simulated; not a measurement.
{"material": "P6₃/mmc Lu(0001) on F-43m SiC(110)", "family": "metals on semiconductors and insulators", "design": {"substrate": "SiC", "film": "Lu", "fit": 1}, "method": "One abrupt interface between two stoichiometric slabs in vacuum, at 0 K, with the film strained to the substrate. Indices are on the axes of each space group's standard setting. Each crystal was relaxed beforehand in r²SCAN+rVV10 in VASP. The learned potential PET-MAD ranked its faces and endings, and with D3 chose the arrangement, and but for magnetic metals and some other magnets set the film's thinning and inner displacements and each slab's far face, which DFT holds as they are. r²SCAN+rVV10 in our DFT code (PAW, 480 eV, dipole correction) relaxed up to 6 Å on each side of the interface, and the same atoms of each slab alone, for up to three pairs of endings. The values are those of the pair with the highest work of separation less the cost of its two cuts, which is the potential's less what the bare slabs gain in DFT. Band edges are those of the unstrained bulk crystals in HSE06, plus any spin–orbit shift from r²SCAN in VASP, lined up by the atoms' potentials in each slab's middle, and followed to the interface along any field there.", "check_against_measurements": {"summary": "The barriers were compared with published measurements on 249 pairs, whatever face was measured and with a pair's two barriers related by its measured gap, and were 0.45 eV off for electrons and 0.53 for holes (root mean square), with the largest misses on wide gaps. Their differences between two substrates under one metal beat predicting none, though for electrons only narrowly without the gaps of over 5 eV, but those between two metals on one substrate didn't: they were 0.44 eV off against 0.38, though 70% of those measured at 0.2 eV or more had the right sign. The works were compared with those of 62 pairs, mostly from liquid drops on ceramics or glass and then raised by 28% (the median by which the solid metals' calculated surface energies exceed their liquids' measured surface tensions), and were 0.76 J/m² too high on average, most of all on nitrides, SiC and diamond, and their differences were worse than predicting none (1.04 against 0.54 J/m²). The dipole is unchecked. Where two metals' barriers were calculated to differ by 0.65 eV or more, the measured difference was typically a third of that, so a ranking of metals is the calculation's, and may not hold in real contacts. The 25 electron barriers that were calculated at 0.6 eV or less, with 1.5 eV or more for holes, were 0.5 eV too low on average. About a fifth of the library was added after this comparison: most of its magnets, ordered alloys and semimetals, every crystal of over 24 atoms, and those with Pr, Nd or a noble gas. Eleven electron barriers with those metals, seven of them Cr's, were then 0.77 eV off, or 0.43 without Cr on BN, which was 2.2 eV too low. Three more were stopped unfinished.", "properties": {"electron barrier": {"bar": "missed, with an error in a change of substrate of 0.63 eV, against a bar of 0.40 and 1.31 for predicting no change", "least_change_taken_as_resolved": "0.65 eV"}, "hole barrier": {"bar": "missed, with an error in a change of substrate of 0.80 eV, against a bar of 0.40 and 1.71 for predicting no change", "least_change_taken_as_resolved": "0.8 eV"}}, "failed": {"a barrier's change between two metals on one substrate": "an error of 0.44 eV, against a bar of 0.40 and 0.38 for predicting no change", "work of separation": "an error in a change of 1.04 J/m², against a bar of 0.45 and 0.54 for predicting no change"}}, "known_limit": "Against measurements of liquid metals on crystals with a gap, this method's works of separation did worse than predicting no change. They are those of ideal, clean faces, and can be many times the measured ones, above all on diamond, SiC and nitrides. Where our DFT code holds a lanthanide's 4f shell in the core, it uses pslibrary's PAW files with an added f projector. That projector was set by agreement with VASP, so a repeat in VASP isn't wholly independent. Our DFT code often warns that a k-mesh, which is shifted off Γ, lacks the crystal's symmetry. For 107 bulk crystals with that warning, the HSE06 gaps were within 0.1 eV of VASP's. Its effect on the slabs is untested.", "warnings": ["The 4f electrons of Lu are held in the core, as for a trivalent atom, by pslibrary's PAW files with an added f projector that was set by agreement with VASP.", "Nothing tests how far the two crystals would react in time, or whether this interface could be grown. Other faces, endings or oxygen contents can give very different values."], "caution": "Some of these results are doubtful; see the notes after them.", "substrate": {"formula": "SiC", "space_group": "F-43m", "lattice_lengths_A": [4.35, 4.35, 4.35], "face": "(110)", "cells_in_the_ending": 1, "outer_planes_before_relaxing": "SiC, SiC at 1.5 Å", "on_the_relaxed_bare_face": "each element's outermost atom lies at a depth of 0.0 Å for C and 0.2 Å for Si", "hse06_gap_eV": 2.22, "r2scan_rvv10_gap_without_spin_orbit_coupling_eV": 1.68, "spin_orbit_coupling_included": false, "bare_ionisation_energy_eV": 6.72, "bare_electron_affinity_eV": 4.49}, "film": {"formula": "Lu", "space_group": "P6_3/mmc", "lattice_lengths_A": [3.5, 3.5, 5.46], "face": "(0001)", "cells_in_the_ending": 1, "outer_planes_before_relaxing": "Lu, Lu at 2.7 Å", "note": "The lattice lengths are the unstrained crystal's, and the bare levels the strained film's.", "bare_work_function_eV": 3.55}, "fit": "5 cells of Lu(0001) on 4 of SiC(110), with [1-100] along [1-10], in 53.5 Å² and 121 atoms; the film is strained by +1.5% and −0.6% in the plane and −0.2% along its normal", "values": {"electron_barrier_eV": 0.93, "hole_barrier_eV": 1.3, "work_of_separation_J_per_m2": 4.07, "shortest_distance_across_A": 2.2, "interface_dipole_eV": -1.87}, "standard_errors": {}, "definitions": {"electron_barrier_eV": "The substrate's conduction edge less the Fermi level.", "hole_barrier_eV": "The Fermi level less the substrate's valence edge.", "work_of_separation_J_per_m2": "The energy to part the interface into two relaxed slabs, with the film still strained.", "shortest_distance_across_A": "The shortest distance between an atom of the substrate and one of the film.", "interface_dipole_eV": "How far joining raises the film's levels against the substrate's, from where a common vacuum level puts them."}, "search": ["the learned potential PET-MAD, with D3's dispersion, relaxed 32 placings, and has a work of separation of 3.68 J/m² for this one", "SiC ends, before relaxing and in one cell of its face, in SiC, SiC at 1.5 Å", "Lu ends, before relaxing and in one cell of its face, in Lu, Lu at 2.7 Å"], "other_endings": [], "bonding": "shortest distance across 2.20 Å (Lu–C, the film's atom first); contacts within 1.17 times their covalent radii and 0.7 Å of both atoms' shortest: Lu–C 11.2 per nm² at 2.20–2.84 Å, Lu–Si 11.2 per nm² at 2.77–2.82 Å", "structure": {"cell_A": [[-6.152, 0.0, 0.0], [-3.076, -8.701, 0.0], [0.0, 0.0, 43.2]], "symbols": "Si C Si C Si C Si C Si C Si C Si C Si C Si C Si C Si C Si C Si C Si C Si C Si C Si C Si C Si C Si C Si C Si C Si C Si C Si C Si C Si C Si C Si C Si C Si C Si C Si C Si C Si C Si C Si C Si C Si C Si C Si C Si C Si C Si C Si C Si C Si C Si C Lu Lu Lu Lu Lu Lu Lu Lu Lu Lu Lu Lu Lu Lu Lu Lu Lu Lu Lu Lu Lu Lu Lu Lu Lu", "substrate_atoms": 96, "positions_from_the_learned_potential_A": [[-4.62, -2.4, 6.96], [-6.15, -3.22, 6.72], [-6.15, -4.35, 8.19], [-4.62, -1.06, 8.23], [-4.62, -2.18, 9.8], [-6.15, -3.27, 9.77], [-6.15, -4.35, 11.31], [-4.62, -1.08, 11.32], [-4.61, -2.18, 12.85], [-6.15, -3.26, 12.85], [-6.15, -4.35, 14.39], [-4.61, -1.09, 14.39], [-4.61, -2.18, 15.93], [-6.15, -3.26, 15.93], [-6.15, -4.35, 17.47], [-4.61, -1.09, 17.47], [-4.61, -2.17, 19.0], [-6.15, -3.26, 19.0], [-6.15, -4.35, 20.54], [-4.61, -1.09, 20.54], [-4.61, -2.18, 22.11], [-6.16, -3.24, 22.07], [-6.18, -4.42, 23.55], [-4.61, -1.13, 23.62], [-1.54, -2.4, 6.96], [-3.08, -3.22, 6.72], [-3.08, -4.35, 8.19], [-1.54, -1.06, 8.23], [-1.54, -2.18, 9.8], [-3.08, -3.27, 9.77], [-3.08, -4.35, 11.31], [-1.54, -1.08, 11.32], [-1.54, -2.18, 12.85], [-3.08, -3.26, 12.85], [-3.08, -4.35, 14.39], [-1.54, -1.09, 14.39], [-1.54, -2.18, 15.93], [-3.08, -3.26, 15.93], [-3.08, -4.35, 17.47], [-1.54, -1.09, 17.47], [-1.54, -2.18, 19.0], [-3.08, -3.26, 19.0], [-3.07, -4.35, 20.54], [-1.54, -1.09, 20.54], [-1.54, -2.14, 22.12], [-3.07, -3.24, 22.08], [-3.06, -4.43, 23.56], [-1.53, -1.01, 23.64], [-4.62, -6.75, 6.96], [-6.15, -7.57, 6.72], [-6.15, -8.7, 8.19], [-4.62, -5.41, 8.23], [-4.62, -6.53, 9.8], [-6.15, -7.62, 9.77], [-6.15, -8.7, 11.31], [-4.62, -5.43, 11.32], [-4.61, -6.53, 12.85], [-6.15, -7.61, 12.85], [-3.08, 0.0, 14.39], [-4.61, -5.44, 14.39], [-4.61, -6.53, 15.93], [-6.15, -7.61, 15.93], [-3.08, 0.0, 17.47], [-4.61, -5.44, 17.47], [-4.61, -6.52, 19.02], [-6.15, -7.61, 19.0], [-3.07, -0.01, 20.53], [-4.61, -5.43, 20.57], [-4.62, -6.52, 22.13], [-6.16, -7.61, 22.05], [-3.11, -0.02, 23.56], [-4.62, -5.48, 23.71], [-7.69, -6.75, 6.96], [-3.08, -7.57, 6.72], [-3.08, -8.7, 8.19], [-7.69, -5.41, 8.23], [-7.69, -6.53, 9.8], [-3.08, -7.62, 9.77], [-3.08, -8.7, 11.31], [-7.69, -5.43, 11.32], [-7.69, -6.53, 12.85], [-3.08, -7.61, 12.85], [-6.15, 0.0, 14.39], [-7.69, -5.44, 14.39], [-7.69, -6.53, 15.93], [-3.08, -7.61, 15.93], [-6.15, 0.0, 17.47], [-7.69, -5.44, 17.47], [-7.69, -6.53, 18.99], [-3.08, -7.61, 19.0], [-6.15, -0.01, 20.52], [-7.69, -5.43, 20.5], [-7.69, -6.53, 22.02], [-3.07, -7.6, 22.04], [-6.11, -0.02, 23.55], [-7.7, -5.46, 23.47], [-4.68, -4.17, 36.48], [-5.73, -2.42, 33.86], [-4.68, -4.16, 31.16], [-5.79, -2.41, 28.51], [-4.64, -4.19, 25.9], [-7.76, -5.91, 36.48], [-2.65, -4.16, 33.86], [-7.76, -5.9, 31.16], [-2.62, -4.14, 28.43], [-7.67, -6.07, 25.63], [-4.68, -0.69, 36.48], [-8.81, -7.64, 33.86], [-4.68, -0.68, 31.16], [-2.72, -7.58, 28.5], [-4.63, -0.69, 25.92], [-4.68, -7.65, 36.48], [-5.73, -5.9, 33.86], [-4.68, -7.64, 31.16], [-5.77, -5.96, 28.5], [-4.61, -7.6, 25.68], [-1.61, -2.43, 36.48], [-2.65, -0.68, 33.86], [-1.6, -2.42, 31.16], [-2.6, -0.71, 28.45], [-1.56, -2.5, 25.48]], "relaxed_positions_A": [[-4.62, -2.4, 6.96], [-6.15, -3.22, 6.72], [-6.15, -4.35, 8.19], [-4.62, -1.06, 8.23], [-4.62, -2.18, 9.8], [-6.15, -3.27, 9.77], [-6.15, -4.35, 11.31], [-4.62, -1.08, 11.32], [-4.61, -2.18, 12.85], [-6.15, -3.26, 12.85], [-6.15, -4.35, 14.39], [-4.61, -1.09, 14.39], [-4.61, -2.18, 15.93], [-6.15, -3.26, 15.93], [-6.15, -4.35, 17.47], [-4.61, -1.09, 17.47], [-4.62, -2.17, 19.01], [-6.15, -3.26, 19.0], [-6.16, -4.34, 20.55], [-4.62, -1.1, 20.56], [-4.62, -2.19, 22.12], [-6.16, -3.25, 22.09], [-6.21, -4.43, 23.58], [-4.62, -1.16, 23.66], [-1.54, -2.4, 6.96], [-3.08, -3.22, 6.72], [-3.08, -4.35, 8.19], [-1.54, -1.06, 8.23], [-1.54, -2.18, 9.8], [-3.08, -3.27, 9.77], [-3.08, -4.35, 11.31], [-1.54, -1.08, 11.32], [-1.54, -2.18, 12.85], [-3.08, -3.26, 12.85], [-3.08, -4.35, 14.39], [-1.54, -1.09, 14.39], [-1.54, -2.18, 15.93], [-3.08, -3.26, 15.93], [-3.08, -4.35, 17.47], [-1.54, -1.09, 17.47], [-1.54, -2.18, 19.01], [-3.08, -3.26, 19.01], [-3.07, -4.35, 20.55], [-1.54, -1.1, 20.55], [-1.54, -2.14, 22.14], [-3.07, -3.25, 22.11], [-3.04, -4.44, 23.59], [-1.54, -0.98, 23.69], [-4.62, -6.75, 6.96], [-6.15, -7.57, 6.72], [-6.15, -8.7, 8.19], [-4.62, -5.41, 8.23], [-4.62, -6.53, 9.8], [-6.15, -7.62, 9.77], [-6.15, -8.7, 11.31], [-4.62, -5.43, 11.32], [-4.61, -6.53, 12.85], [-6.15, -7.61, 12.85], [-3.08, 0.0, 14.39], [-4.61, -5.44, 14.39], [-4.61, -6.53, 15.93], [-6.15, -7.61, 15.93], [-3.08, 0.0, 17.47], [-4.61, -5.44, 17.47], [-4.62, -6.52, 19.02], [-6.15, -7.61, 19.0], [-3.08, -0.01, 20.53], [-4.62, -5.43, 20.58], [-4.62, -6.52, 22.14], [-6.16, -7.61, 22.04], [-3.14, -0.01, 23.56], [-4.62, -5.49, 23.77], [-7.69, -6.75, 6.96], [-3.08, -7.57, 6.72], [-3.08, -8.7, 8.19], [-7.69, -5.41, 8.23], [-7.69, -6.53, 9.8], [-3.08, -7.62, 9.77], [-3.08, -8.7, 11.31], [-7.69, -5.43, 11.32], [-7.69, -6.53, 12.85], [-3.08, -7.61, 12.85], [-6.15, 0.0, 14.39], [-7.69, -5.44, 14.39], [-7.69, -6.53, 15.93], [-3.08, -7.61, 15.93], [-6.15, 0.0, 17.47], [-7.69, -5.44, 17.47], [-7.69, -6.53, 18.99], [-3.08, -7.61, 19.0], [-6.16, -0.01, 20.53], [-7.69, -5.44, 20.51], [-7.69, -6.55, 22.02], [-3.08, -7.61, 22.05], [-6.1, -0.01, 23.56], [-7.7, -5.51, 23.49], [-4.66, -4.17, 36.55], [-5.71, -2.42, 33.94], [-4.66, -4.16, 31.23], [-5.72, -2.43, 28.56], [-4.65, -4.11, 25.84], [-7.74, -5.91, 36.55], [-2.63, -4.16, 33.94], [-7.73, -5.9, 31.23], [-2.61, -4.15, 28.51], [-7.66, -5.96, 25.64], [-4.66, -0.69, 36.55], [-8.78, -7.64, 33.94], [-4.66, -0.68, 31.23], [-2.65, -7.61, 28.55], [-4.6, -0.62, 25.88], [-4.66, -7.65, 36.55], [-5.71, -5.9, 33.94], [-4.66, -7.64, 31.23], [-5.71, -5.95, 28.53], [-4.63, -7.52, 25.53], [-1.59, -2.43, 36.55], [-2.63, -0.68, 33.94], [-1.58, -2.42, 31.23], [-2.57, -0.7, 28.52], [-1.53, -2.49, 25.48]], "largest_force_eV_per_A": 0.045}, "notes_on_the_results": {"warnings": ["Alone, the slab of SiC has states deep in its gap, as a face that isn't fully reconstructed does. Its bare levels, the dipole and the work may therefore be far from a real surface's, and so may the line-up where the crystals hardly bond."]}, "run_times": ["structure search with the learned potential PET-MAD and D3 (121 atoms): 371 s on 16 vCPUs (AMD EPYC).", "r²SCAN+rVV10 potentials and edges of a bulk crystal in our DFT code (2 atoms): 6 s on 16 vCPUs (Intel Xeon).", "HSE06 band edges of a bulk crystal in our DFT code (2 atoms): 8 s on 16 vCPUs (Intel Xeon).", "r²SCAN+rVV10 relaxation of a slab in our DFT code, 2 runs (25 to 121 atoms): 69 to 542 s each on 16 vCPUs (AMD EPYC).", "r²SCAN+rVV10 single point of a slab in our DFT code, 2 runs (25 to 121 atoms): 40 to 739 s each on 16 vCPUs (AMD EPYC).", "r²SCAN+rVV10 relaxation of a slab in our DFT code (96 atoms): 70 s on 16 vCPUs (AMD EPYC).", "r²SCAN+rVV10 single point of a slab in our DFT code (96 atoms): 59 s on 16 vCPUs (AMD EPYC)."]}